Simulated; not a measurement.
{"material": "P6₃/mcm Zr₅Si₃(0001) on Fd-3m Ge(111)", "family": "metals on semiconductors and insulators", "design": {"substrate": "Ge", "film": "Zr5Si3", "fit": 1}, "method": "One abrupt interface between two stoichiometric slabs in vacuum, at 0 K, with the film strained to the substrate. Each crystal was relaxed beforehand in r²SCAN+rVV10 in VASP. The learned potential PET-MAD ranked its faces and endings, and with D3 chose the arrangement, and but for a ferromagnet set the film's thinning and inner displacements and each slab's far face, which DFT holds as they are. r²SCAN+rVV10 in our DFT code (PAW, 480 eV, dipole correction) relaxed up to 6 Å on each side of the interface, and the same atoms of each slab alone, for up to three pairs of endings. The values are those of the pair with the highest work of separation less what its two cuts cost in the potential. Band edges are those of the unstrained bulk crystals in HSE06, plus any spin–orbit shift from r²SCAN in VASP, lined up by the atoms' potentials in each slab's middle, and followed to the interface along any field there.", "check_against_measurements": {"summary": "The barriers were compared with published measurements on 249 pairs, whatever face was measured and with a pair's two barriers related by its measured gap, and were 0.45 eV off for electrons and 0.53 for holes (root mean square), with the largest misses on wide gaps. Their differences between two substrates under one metal beat predicting none, though for electrons only narrowly without the gaps of over 5 eV, but those between two metals on one substrate didn't: they were 0.44 eV off against 0.38, though 70% of those measured at 0.2 eV or more had the right sign. The works were compared with those of 62 pairs, mostly from liquid drops on ceramics or glass and then raised by 28% (the median by which the solid metals' calculated surface energies exceed their liquids' measured surface tensions), and were 0.76 J/m² too high on average, most of all on nitrides, SiC and diamond, and their differences were worse than predicting none (1.04 against 0.54 J/m²). The dipole is unchecked. Where two metals' barriers were calculated to differ by 0.65 eV or more, the measured difference was typically a third of that, so a ranking of metals is the calculation's, and may not hold in real contacts. The 25 electron barriers that were calculated at 0.6 eV or less, with 1.5 eV or more for holes, were 0.5 eV too low on average. About a fifth of the library was added after this comparison: most of its magnets, ordered alloys and semimetals, every crystal of over 24 atoms, and those with Pr, Nd or a noble gas. Eleven electron barriers with those metals, seven of them Cr's, were then 0.77 eV off, or 0.43 without Cr on BN, which was 2.2 eV too low. Three more were stopped unfinished.", "properties": {"electron barrier": {"bar": "missed, with an error in a change of substrate of 0.63 eV, against a bar of 0.40 and 1.31 for predicting no change", "least_change_taken_as_resolved": "0.65 eV"}, "hole barrier": {"bar": "missed, with an error in a change of substrate of 0.80 eV, against a bar of 0.40 and 1.71 for predicting no change", "least_change_taken_as_resolved": "0.8 eV"}}, "failed": {"a barrier's change between two metals on one substrate": "an error of 0.44 eV, against a bar of 0.40 and 0.38 for predicting no change", "work of separation": "an error in a change of 1.04 J/m², against a bar of 0.45 and 0.54 for predicting no change"}}, "warnings": ["Nothing tests whether the two crystals would react, or whether this interface could be grown. Other faces, endings or oxygen contents can give very different values."], "caution": "Some of these results are doubtful; see the notes after them.", "substrate": {"formula": "Ge", "space_group": "Fd-3m", "lattice_lengths_A": [5.658, 5.658, 5.658], "face": "(111)", "cells_in_the_ending": 1, "outer_planes_before_relaxing": "Ge, Ge at 0.8 Å", "hse06_gap_eV": 0.67, "spin_orbit_coupling_included": true, "bare_ionisation_energy_eV": 4.84, "bare_electron_affinity_eV": 4.17}, "film": {"formula": "Zr5Si3", "space_group": "P6_3/mcm", "lattice_lengths_A": [7.985, 7.985, 5.552], "face": "(0001)", "cells_in_the_ending": 1, "outer_planes_before_relaxing": "Zr₂, Zr₃Si₃ at 1.4 Å, Zr₂ at 2.8 Å", "bare_work_function_eV": 2.9}, "fit": "1 cell of Zr₅Si₃(0001) on 4 of Ge(111), with [2-1-10] along [10-1], in 55.4 Å² and 100 atoms; the film is strained by +0.2% and +0.2% in the plane and +0.0% along its normal", "values": {"electron_barrier_eV": 0.37, "hole_barrier_eV": 0.3, "work_of_separation_J_per_m2": 2.75, "shortest_distance_across_A": 2.6, "interface_dipole_eV": -1.64}, "standard_errors": {}, "definitions": {"electron_barrier_eV": "The substrate's conduction edge less the Fermi level.", "hole_barrier_eV": "The Fermi level less the substrate's valence edge.", "work_of_separation_J_per_m2": "The energy to part the interface into two relaxed slabs, with the film still strained.", "shortest_distance_across_A": "The shortest distance between an atom of the substrate and one of the film.", "interface_dipole_eV": "How far joining raises the film's levels against the substrate's, from where a common vacuum level puts them."}, "search": ["the learned potential PET-MAD, with D3's dispersion, relaxed 32 placings of 3 pairs of endings, and has a work of separation of 2.67 J/m² for this one", "Ge ends, before relaxing and in one cell of its face, in Ge, Ge at 0.8 Å", "Zr₅Si₃ ends, before relaxing and in one cell of its face, in Zr₂, Zr₃Si₃ at 1.4 Å, Zr₂ at 2.8 Å"], "other_endings": ["in the same DFT with Zr₅Si₃ ending in Zr, Zr₃Si₃ at 1.4 Å, Zr₂ at 2.8 Å, which ranks 0.25 J/m² behind: electron barrier 0.33 eV, hole barrier 0.34 eV, dipole −1.43 eV and work of separation 2.55 J/m²", "in the same DFT with Zr₅Si₃ ending in Zr₃Si₃, Zr₂ at 1.4 Å, Zr₃Si₃ at 2.8 Å, which ranks 0.71 J/m² behind: electron barrier 0.45 eV, hole barrier 0.22 eV, dipole −0.57 eV and work of separation 2.04 J/m²"], "bonding": "shortest distance across 2.60 Å (Zr–Ge, the film's atom first); contacts within 1.17 times their covalent radii and 0.7 Å of both atoms' shortest: Zr–Ge 28.9 per nm² at 2.60–3.16 Å", "structure": {"cell_A": [[8.002, 0.0, 0.0], [-4.001, 6.93, 0.0], [0.0, 0.0, 50.4]], "symbols": "Ge Ge Ge Ge Ge Ge Ge Ge Ge Ge Ge Ge Ge Ge H Ge Ge Ge Ge Ge Ge Ge Ge Ge Ge Ge Ge Ge Ge H Ge Ge Ge Ge Ge Ge Ge Ge Ge Ge Ge Ge Ge Ge H Ge Ge Ge Ge Ge Ge Ge Ge Ge Ge Ge Ge Ge Ge H Zr Zr Zr Si Si Si Zr Zr Zr Zr Zr Si Si Si Zr Zr Zr Zr Zr Si Si Si Zr Zr Zr Zr Zr Si Si Si Zr Zr Zr Zr Zr Si Si Si Zr Zr", "substrate_atoms": 60, "positions_from_the_learned_potential_A": [[2.01, 1.16, 8.85], [0.01, 2.31, 9.63], [0.01, 2.31, 12.08], [0.01, 0.0, 12.9], [0.0, 0.0, 15.35], [2.0, 1.15, 16.17], [2.0, 1.15, 18.61], [0.0, 2.31, 19.43], [0.0, 2.31, 21.88], [0.0, 0.0, 22.7], [4.02, 6.87, 25.14], [1.94, 1.16, 26.06], [1.65, 1.05, 28.56], [-0.28, 2.66, 29.32], [2.01, 1.16, 7.31], [0.01, 4.62, 8.85], [-1.99, 5.78, 9.63], [-1.99, 5.78, 12.08], [-1.99, 3.47, 12.9], [-2.0, 3.46, 15.35], [-0.0, 4.62, 16.17], [-0.0, 4.62, 18.61], [-2.0, 5.77, 19.43], [-2.0, 5.77, 21.88], [-2.0, 3.46, 22.7], [-1.96, 3.52, 25.15], [0.03, 4.66, 26.06], [0.08, 4.96, 28.56], [-2.01, 5.77, 29.75], [0.01, 4.62, 7.31], [6.01, 1.16, 8.85], [4.01, 2.31, 9.63], [4.01, 2.31, 12.08], [4.01, 0.0, 12.9], [4.0, 0.0, 15.35], [6.0, 1.15, 16.17], [6.0, 1.15, 18.61], [4.0, 2.31, 19.43], [4.0, 2.31, 21.88], [4.0, 0.0, 22.7], [3.93, 0.0, 25.15], [5.99, 1.16, 25.75], [6.0, 1.15, 28.14], [3.83, 1.9, 29.3], [6.01, 1.16, 7.31], [4.01, 4.62, 8.85], [2.01, 5.78, 9.63], [2.01, 5.78, 12.08], [2.01, 3.47, 12.9], [2.0, 3.46, 15.35], [4.0, 4.62, 16.17], [4.0, 4.62, 18.61], [2.0, 5.77, 19.43], [2.0, 5.77, 21.88], [2.0, 3.46, 22.7], [1.99, 3.46, 25.19], [4.02, 4.57, 26.05], [4.24, 4.38, 28.54], [2.44, 5.84, 29.32], [4.01, 4.62, 7.31], [3.98, 5.77, 43.07], [2.99, 0.59, 43.07], [-1.01, 4.03, 43.07], [1.05, 5.77, 43.09], [4.45, 3.12, 43.09], [0.45, 1.5, 43.09], [1.98, 3.46, 41.97], [5.99, 1.15, 41.97], [0.02, 5.77, 40.39], [4.97, 4.01, 40.39], [0.97, 0.6, 40.39], [2.87, 5.77, 40.46], [3.55, 1.55, 40.46], [-0.45, 3.07, 40.46], [5.99, 1.15, 39.05], [1.99, 3.46, 39.06], [3.96, 5.77, 37.65], [3.0, 0.6, 37.65], [-1.0, 4.01, 37.65], [1.1, 5.77, 37.65], [4.43, 3.07, 37.65], [0.43, 1.54, 37.65], [1.99, 3.46, 36.26], [5.99, 1.15, 36.26], [0.01, 5.77, 34.89], [4.98, 4.02, 34.89], [0.98, 0.59, 34.89], [2.87, 5.76, 34.85], [3.54, 1.55, 34.85], [-0.45, 3.07, 34.85], [5.99, 1.15, 33.52], [1.99, 3.46, 33.44], [3.96, 5.77, 32.11], [3.0, 0.6, 32.11], [-1.0, 4.02, 32.11], [1.11, 5.77, 32.21], [4.42, 3.07, 32.2], [0.43, 1.55, 32.2], [1.99, 3.46, 30.52], [5.99, 1.15, 30.77]], "relaxed_positions_A": [[2.01, 1.16, 8.85], [0.01, 2.31, 9.63], [0.01, 2.31, 12.08], [0.01, 0.0, 12.9], [0.0, 0.0, 15.35], [2.0, 1.15, 16.17], [2.0, 1.15, 18.61], [0.0, 2.31, 19.43], [0.0, 2.31, 21.88], [0.0, 0.0, 22.7], [4.02, 6.85, 25.15], [1.91, 1.17, 26.04], [1.6, 1.1, 28.52], [-0.31, 2.67, 29.42], [2.01, 1.16, 7.31], [0.01, 4.62, 8.85], [-1.99, 5.78, 9.63], [-1.99, 5.78, 12.08], [-1.99, 3.47, 12.9], [-2.0, 3.46, 15.35], [0.0, 4.62, 16.17], [0.0, 4.62, 18.61], [-2.0, 5.77, 19.43], [-2.0, 5.77, 21.88], [-2.0, 3.46, 22.7], [-1.96, 3.53, 25.14], [0.02, 4.68, 26.05], [0.08, 4.94, 28.54], [-2.02, 5.8, 29.69], [0.01, 4.62, 7.31], [6.01, 1.16, 8.85], [4.01, 2.31, 9.63], [4.01, 2.31, 12.08], [4.01, 0.0, 12.9], [4.0, 0.0, 15.35], [6.0, 1.15, 16.17], [6.0, 1.15, 18.61], [4.0, 2.31, 19.43], [4.0, 2.31, 21.88], [4.0, 0.0, 22.7], [3.92, 0.03, 25.15], [6.0, 1.17, 25.75], [5.96, 1.21, 28.14], [3.76, 1.85, 29.31], [6.01, 1.16, 7.31], [4.01, 4.62, 8.85], [2.01, 5.78, 9.63], [2.01, 5.78, 12.08], [2.01, 3.47, 12.9], [2.0, 3.46, 15.35], [4.0, 4.62, 16.17], [4.0, 4.62, 18.61], [2.0, 5.77, 19.43], [2.0, 5.77, 21.88], [2.0, 3.46, 22.7], [1.98, 3.47, 25.19], [4.01, 4.56, 26.05], [4.23, 4.35, 28.53], [2.46, 5.88, 29.23], [4.01, 4.62, 7.31], [3.99, 5.78, 43.03], [3.0, 0.59, 43.04], [-1.0, 4.03, 43.04], [1.06, 5.78, 43.05], [4.46, 3.12, 43.05], [0.46, 1.5, 43.05], [1.99, 3.47, 41.93], [6.0, 1.15, 41.93], [0.03, 5.77, 40.35], [4.98, 4.01, 40.35], [0.98, 0.61, 40.35], [2.87, 5.77, 40.42], [3.56, 1.55, 40.42], [-0.44, 3.07, 40.42], [6.0, 1.15, 39.01], [2.0, 3.46, 39.02], [3.97, 5.77, 37.61], [3.01, 0.6, 37.61], [-0.99, 4.01, 37.61], [1.11, 5.77, 37.61], [4.44, 3.08, 37.61], [0.44, 1.54, 37.61], [2.0, 3.46, 36.23], [6.0, 1.15, 36.23], [0.02, 5.77, 34.86], [4.99, 4.05, 34.85], [0.98, 0.59, 34.84], [2.87, 5.76, 34.8], [3.56, 1.57, 34.8], [-0.45, 3.08, 34.83], [6.02, 1.15, 33.47], [1.97, 3.45, 33.42], [3.94, 5.79, 32.01], [3.02, 0.61, 32.06], [-1.01, 4.0, 32.07], [1.11, 5.76, 32.19], [4.41, 3.08, 32.17], [0.45, 1.55, 32.08], [2.02, 3.51, 30.51], [5.94, 1.14, 30.74]], "largest_force_eV_per_A": 0.051}, "notes_on_the_results": {"known_limit": "Against measurements of liquid metals on crystals with a gap, this method's works of separation did worse than predicting no change. They are those of ideal, clean faces, and can be many times the measured ones, above all on diamond, SiC and nitrides. Where a line on other endings gives only their values, their warnings weren't printed. Such an ending may have a field, charge in its bands, next to no gap or rearranged atoms, as about half of those in a test of junctions did. Our DFT code often warns that a k-mesh, which is shifted off Γ, lacks the crystal's symmetry. For 107 bulk crystals with that warning, the HSE06 gaps were within 0.1 eV of VASP's. Its effect on the slabs is untested. A slab of diamond, Si, Ge or a Si–Ge alloy has its far face, away from the interface, capped with hydrogen, which the counts of atoms include.", "warnings": ["Alone, the slab of Ge has states deep in its gap, as a face that isn't fully reconstructed does. Its bare levels, the dipole and the work may therefore be far from a real surface's."]}, "run_times": ["structure search with the learned potential PET-MAD and D3 (100 atoms): 198 s on 16 vCPUs (AMD EPYC).", "r²SCAN+rVV10 potentials and edges of a bulk crystal in our DFT code (2 atoms): 3 s on 16 vCPUs (AMD EPYC).", "HSE06 band edges of a bulk crystal in our DFT code (2 atoms): 4 s on 16 vCPUs (AMD EPYC).", "r²SCAN+rVV10 relaxation of a slab in our DFT code, 7 runs (40 to 100 atoms): 31 to 155 s each on 16 vCPUs (AMD EPYC).", "r²SCAN+rVV10 single point of a slab in our DFT code, 3 runs (100 atoms): 169 to 361 s each on 60 vCPUs (AMD EPYC).", "r²SCAN+rVV10 single point of a slab in our DFT code, 4 runs (40 to 60 atoms): 49 to 108 s each on 16 vCPUs (AMD EPYC)."]}